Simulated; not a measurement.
{"material": "P-1 In₄Sn₃O₁₂(001) on Pnma SrH₂(100)", "family": "junctions of semiconductors and insulators", "design": {"substrate": "SrH2", "film": "In4Sn3O12", "fit": 1}, "method": "One abrupt interface between two stoichiometric slabs in vacuum, at 0 K, with the film strained to the substrate. Indices are on the axes of each space group's standard setting. Each crystal was relaxed beforehand in r²SCAN+rVV10 in VASP. The learned potential PET-MAD ranked its faces and endings, and with D3 chose the arrangement, and but for magnetic metals and some other magnets set the film's thinning and inner displacements and each slab's far face, which DFT holds as they are. r²SCAN+rVV10 in our DFT code (PAW, 480 eV, dipole correction) relaxed up to 6 Å on each side of the interface, and the same atoms of each slab alone, for up to three pairs of endings. The values are those of the pair with the highest work of separation less the cost of its two cuts, which is the potential's less what the bare slabs gain in DFT. Band edges are those of the unstrained bulk crystals in HSE06, plus any spin–orbit shift from r²SCAN in VASP, lined up by the atoms' potentials in each slab's middle, and followed to the interface along any field there.", "check_against_measurements": {"summary": "The valence offsets were compared with published measurements on 103 pairs, whatever face was measured, and the conduction offsets on 40, many of them derived from measured gaps. They were 0.91 and 0.93 eV off (root mean square). Half of the valence offsets were within 0.38 eV, but 19 missed by over 1 eV, and the worst by 3.9 eV. Sorted afterwards, those with a face that is said to be made neutral by a partly filled plane, or with a warning of a field, did no better than predicting no change, and those with a gap of over 6 eV were about 1.2 eV off. The work and the dipole are unchecked. About a fifth of the library was added after this comparison: most of its magnets, ordered alloys and semimetals, every crystal of over 24 atoms, and those with Pr, Nd or a noble gas.", "properties": {"valence offset": {"bar": "missed, with a mean error in a change of 0.92 eV, against a bar of 0.35 and 1.76 for predicting no change", "least_change_taken_as_resolved": "0.95 eV"}, "conduction offset": {"bar": "missed, with a mean error in a change of 0.70 eV, against a bar of 0.35 and 1.42 for predicting no change", "least_change_taken_as_resolved": "0.95 eV"}}}, "warnings": ["Only those faces of In₄Sn₃O₁₂ that have small cells were tried, so it may have one of lower energy.", "In₄Sn₃O₁₂ is an ordered cell, which stands for a crystal whose mixed atoms are usually disordered.", "Nothing tests how far the two crystals would react in time, or whether this interface could be grown. Other faces, endings or oxygen contents can give very different values."], "caution": "Some of these results are doubtful; see the notes after them.", "substrate": {"formula": "SrH2", "space_group": "Pnma", "lattice_lengths_A": [6.319, 3.831, 7.287], "face": "(100)", "cells_in_the_ending": 1, "outer_planes_before_relaxing": "H, H at 0.8 Å, Sr₂ at 1.4 Å, H at 2.1 Å", "on_the_relaxed_bare_face": "each element's outermost atom lies at a depth of 0.0 Å for H and 0.9 Å for Sr", "hse06_gap_eV": 4.21, "r2scan_rvv10_gap_without_spin_orbit_coupling_eV": 3.66, "spin_orbit_coupling_included": true, "bare_ionisation_energy_eV": 5.83, "bare_electron_affinity_eV": 1.62}, "film": {"formula": "In4Sn3O12", "space_group": "P-1", "lattice_lengths_A": [6.178, 6.266, 12.492], "face": "(001)", "cells_in_the_ending": 1, "outer_planes_before_relaxing": "InO, O at 0.5 Å, SnO at 1.3 Å, InO₂ at 1.9 Å (the cut goes through a plane of InO₂, and leaves it partly filled, with InO)", "on_the_relaxed_bare_face": "each element's outermost atom lies at a depth of 0.0 Å for O, 0.6 Å for In and 1.5 Å for Sn", "note": "The lattice lengths are the unstrained crystal's, and the bare levels the strained film's.", "hse06_gap_eV": 2.78, "r2scan_rvv10_gap_without_spin_orbit_coupling_eV": 1.78, "spin_orbit_coupling_included": true, "bare_ionisation_energy_eV": 8.15, "bare_electron_affinity_eV": 5.37}, "fit": "3 cells of In₄Sn₃O₁₂(001) on 4 of SrH₂(100), with [110] along [010], in 111.7 Å² and 372 atoms; the film is strained by +2.5% and −5.0% in the plane and +1.1% along its normal", "values": {"valence_offset_eV": -1.91, "conduction_offset_eV": -3.34, "work_of_separation_J_per_m2": 1.5, "shortest_distance_across_A": 1.75, "interface_dipole_eV": 0.41, "alignment": "staggered (type II), with the lower conduction edge in In₄Sn₃O₁₂ and the higher valence edge in SrH₂"}, "standard_errors": {}, "definitions": {"valence_offset_eV": "The film's valence edge less the substrate's.", "conduction_offset_eV": "The film's conduction edge less the substrate's.", "work_of_separation_J_per_m2": "The energy to part the interface into two relaxed slabs, with the film still strained.", "shortest_distance_across_A": "The shortest distance between an atom of the substrate and one of the film.", "interface_dipole_eV": "How far joining raises the film's levels against the substrate's, from where a common vacuum level puts them."}, "search": ["the learned potential PET-MAD, with D3's dispersion, relaxed 48 placings of 3 pairs of endings, and has a work of separation of 1.59 J/m² for this one", "SrH₂ ends, before relaxing and in one cell of its face, in H, H at 0.8 Å, Sr₂ at 1.4 Å, H at 2.1 Å", "In₄Sn₃O₁₂ ends, before relaxing and in one cell of its face, in InO, O at 0.5 Å, SnO at 1.3 Å, InO₂ at 1.9 Å (the cut goes through a plane of InO₂, and leaves it partly filled, with InO)"], "other_endings": ["in the same DFT with In₄Sn₃O₁₂ ending in InO₂, SnO at 0.7 Å, O at 1.5 Å, InO at 1.9 Å, which ranks 0.09 J/m² behind: valence offset −1.55 eV, conduction offset −2.98 eV, dipole +0.81 eV and work of separation 1.51 J/m², with a bare ionisation energy of 8.19 eV for In₄Sn₃O₁₂ and Sn–H nearest across (its joined cell's furthest atom, of H, moved 2.20 Å; less sure, for a rearranged joined cell and the start of a reaction or of mixing)", "in the same DFT with In₄Sn₃O₁₂ ending in SnO₂, InO at 0.6 Å, O at 1.4 Å, InO at 1.9 Å, which ranks 0.11 J/m² behind: valence offset −2.03 eV, conduction offset −3.46 eV, dipole +0.23 eV and work of separation 1.31 J/m², with a bare ionisation energy of 8.09 eV for In₄Sn₃O₁₂ and In–H nearest across (its joined cell's furthest atom, of H, moved 1.40 Å; less sure, for a rearranged joined cell and the start of a reaction or of mixing)"], "bonding": "shortest distance across 1.75 Å (In–H, the film's atom first); contacts within 1.17 times their covalent radii and 0.7 Å of both atoms' shortest: In–H 4.5 per nm² at 1.75–1.89 Å, O–Sr 9.9 per nm² at 2.34–2.98 Å", "structure": {"cell_A": [[-7.663, 0.0, 0.0], [-3.831, -14.573, 0.0], [0.0, 0.0, 57.6]], "symbols": "H H Sr Sr H H H H Sr Sr H H H H Sr Sr H H H H Sr Sr H H H H Sr Sr H H H H Sr Sr H H H H Sr Sr H H H H Sr Sr H H H H Sr Sr H H H H Sr Sr H H H H Sr Sr H H H H Sr Sr H H H H Sr Sr H H H H Sr Sr H H H H Sr Sr H H H H Sr Sr H H H H Sr Sr H H H H Sr Sr H H H H Sr Sr H H H H Sr Sr H H H H Sr Sr H H H H Sr Sr H H H H Sr Sr H H H H Sr Sr H H O Sn O O In O In O Sn O O O O Sn O In O In O O Sn O O In O O Sn In O O O O In Sn O O In O O Sn O O In O In O Sn O O O O Sn O In O In O O Sn O O In O O Sn In O O O O In Sn O O In O O Sn O O In O In O Sn O O O O Sn O In O In O O Sn O O In O O Sn In O O O O In Sn O O In O O Sn O O In O In O Sn O O O O Sn O In O In O O Sn O O In O O Sn In O O O O In Sn O O In O O Sn O O In O In O Sn O O O O Sn O In O In O O Sn O O In O O Sn In O O O O In Sn O O In O O Sn O O In O In O Sn O O O O Sn O In O In O O Sn O O In O O Sn In O O O O In Sn O O In O", "substrate_atoms": 144, "positions_from_the_learned_potential_A": [[-4.79, -2.31, 7.19], [-4.78, -6.66, 7.46], [-6.7, -0.92, 8.06], [-4.79, -4.44, 8.41], [-6.7, -3.2, 9.0], [-6.7, -6.02, 9.65], [-4.79, -1.33, 10.03], [-4.79, -4.18, 10.81], [-6.7, -2.82, 11.38], [-4.79, -6.5, 11.48], [-6.7, -0.52, 12.12], [-6.7, -4.94, 12.85], [-4.79, -2.35, 13.19], [-4.79, -6.77, 13.94], [-6.7, -0.82, 14.53], [-4.79, -4.46, 14.66], [-6.7, -3.13, 15.26], [-6.7, -5.99, 16.01], [-4.79, -1.3, 16.35], [-4.79, -4.16, 17.1], [-6.7, -2.82, 17.69], [-4.79, -6.47, 17.82], [-6.7, -0.52, 18.42], [-6.7, -4.94, 19.17], [-4.79, -2.35, 19.51], [-4.82, -6.79, 20.23], [-6.74, -0.74, 20.95], [-4.83, -4.48, 21.0], [-6.64, -3.04, 21.54], [-6.72, -5.9, 22.15], [-4.78, -1.22, 22.61], [-4.87, -4.16, 23.35], [-6.67, -2.45, 24.07], [-4.58, -6.55, 24.2], [-6.97, -0.03, 24.11], [-5.87, -4.77, 25.08], [-0.95, -2.31, 7.19], [-8.61, -6.66, 7.46], [-2.87, -0.92, 8.06], [-8.62, -4.44, 8.41], [-2.87, -3.2, 9.0], [-2.87, -6.02, 9.65], [-0.95, -1.33, 10.03], [-8.62, -4.18, 10.81], [-2.87, -2.82, 11.38], [-8.62, -6.5, 11.48], [-2.87, -0.52, 12.12], [-2.87, -4.94, 12.85], [-0.96, -2.35, 13.19], [-8.62, -6.77, 13.94], [-2.87, -0.82, 14.53], [-8.62, -4.46, 14.66], [-2.87, -3.13, 15.26], [-2.87, -5.99, 16.01], [-0.96, -1.3, 16.35], [-8.62, -4.16, 17.1], [-2.87, -2.82, 17.69], [-8.62, -6.47, 17.82], [-2.87, -0.52, 18.42], [-2.87, -4.94, 19.17], [-0.96, -2.35, 19.51], [-8.59, -6.74, 20.26], [-2.9, -0.86, 20.9], [-8.57, -4.35, 21.05], [-2.94, -3.2, 21.6], [-2.9, -6.02, 22.23], [-1.06, -1.65, 22.48], [-8.41, -4.14, 23.52], [-2.89, -3.15, 24.08], [-8.57, -6.55, 23.91], [-1.78, -1.87, 25.67], [-2.77, -5.32, 24.7], [-4.79, -9.59, 7.19], [-4.78, -13.95, 7.46], [-6.7, -8.21, 8.06], [-4.79, -11.72, 8.41], [-6.7, -10.49, 9.0], [-6.7, -13.31, 9.65], [-4.79, -8.61, 10.03], [-4.79, -11.46, 10.81], [-6.7, -10.1, 11.38], [-4.79, -13.78, 11.48], [-6.7, -7.8, 12.12], [-6.7, -12.23, 12.85], [-4.79, -9.63, 13.19], [-4.79, -14.06, 13.94], [-6.7, -8.11, 14.53], [-4.79, -11.75, 14.66], [-6.7, -10.41, 15.26], [-6.7, -13.28, 16.01], [-4.79, -8.58, 16.35], [-4.79, -11.45, 17.1], [-6.7, -10.11, 17.69], [-4.79, -13.75, 17.82], [-6.7, -7.8, 18.42], [-6.7, -12.23, 19.17], [-4.79, -9.63, 19.51], [-4.82, -14.08, 20.23], [-6.7, -8.1, 21.01], [-4.84, -11.85, 21.08], [-6.62, -10.36, 21.76], [-6.94, -13.29, 22.12], [-4.25, -8.56, 22.82], [-4.85, -11.65, 23.49], [-6.58, -10.22, 24.49], [-4.3, -13.0, 25.57], [-6.56, -7.91, 23.93], [-6.44, -14.0, 24.98], [-8.62, -9.59, 7.19], [-8.61, -13.95, 7.46], [-2.87, -8.21, 8.06], [-8.62, -11.72, 8.41], [-2.87, -10.49, 9.0], [-10.53, -13.31, 9.65], [-8.62, -8.61, 10.03], [-8.62, -11.46, 10.81], [-2.87, -10.1, 11.38], [-8.62, -13.78, 11.48], [-2.87, -7.8, 12.12], [-10.54, -12.23, 12.85], [-8.62, -9.63, 13.19], [-8.62, -14.06, 13.94], [-2.87, -8.11, 14.53], [-8.62, -11.75, 14.66], [-2.87, -10.41, 15.26], [-10.54, -13.28, 16.01], [-8.62, -8.58, 16.35], [-8.62, -11.45, 17.1], [-2.87, -10.11, 17.69], [-8.62, -13.75, 17.82], [-2.87, -7.8, 18.42], [-10.54, -12.23, 19.17], [-8.62, -9.63, 19.51], [-8.64, -14.05, 20.19], [-2.87, -8.09, 20.78], [-8.54, -11.71, 20.96], [-2.92, -10.44, 21.31], [-10.3, -12.86, 22.21], [-8.89, -8.64, 22.51], [-8.42, -11.44, 23.48], [-2.84, -10.4, 23.64], [-8.62, -13.76, 23.99], [-9.1, -9.18, 25.21], [-9.27, -12.24, 26.02], [-6.98, -7.62, 50.41], [-4.48, -3.9, 49.63], [-6.3, -4.59, 49.46], [-3.8, -5.79, 49.58], [-5.4, -7.12, 49.13], [-5.05, -9.18, 48.71], [-2.37, -5.88, 47.98], [-4.95, -2.8, 47.99], [-3.34, -9.27, 47.56], [-6.37, -6.39, 47.41], [-3.81, -7.3, 47.32], [-3.41, -4.63, 46.45], [-8.54, -5.58, 46.34], [-3.92, -2.67, 46.22], [-6.05, -4.26, 45.8], [-4.84, -6.09, 45.77], [-6.05, -7.59, 44.96], [-2.01, -4.92, 44.66], [-3.35, -6.57, 44.37], [-4.66, -2.51, 44.31], [-2.51, -8.38, 43.86], [-4.13, -9.52, 43.48], [-5.43, -5.29, 43.23], [-6.86, -6.92, 43.02], [-2.81, -4.28, 42.69], [-2.83, -7.59, 41.98], [-3.93, -5.77, 41.89], [-4.79, -9.2, 41.41], [-5.34, -7.16, 41.23], [-3.98, -1.51, 41.24], [-2.51, -5.52, 40.33], [-4.97, -4.72, 40.34], [-5.52, -2.69, 40.15], [-6.38, -6.11, 39.68], [-3.65, -9.15, 39.59], [-3.67, -2.75, 38.87], [-3.45, -4.97, 38.55], [-4.89, -6.59, 38.34], [-2.34, -7.23, 38.08], [-3.97, -8.36, 37.71], [-1.82, -4.51, 37.26], [-6.95, -5.31, 37.2], [-4.47, -2.11, 36.9], [-4.24, -4.3, 36.61], [-5.45, -5.79, 35.81], [-4.27, -7.64, 35.78], [-2.52, -4.35, 35.3], [-1.76, -6.33, 35.2], [-6.9, -7.24, 35.15], [-6.44, -4.59, 34.21], [-3.92, -5.5, 34.15], [-3.15, -7.48, 34.05], [-5.23, -9.05, 33.58], [-7.89, -6.04, 33.55], [-5.27, -2.68, 32.76], [-5.04, -4.87, 32.45], [-6.38, -6.52, 32.16], [-3.86, -7.32, 32.1], [-5.54, -8.35, 31.7], [-3.34, -4.64, 31.26], [-4.59, -10.13, 31.0], [-2.24, -6.86, 30.84], [-5.81, -4.2, 30.46], [-5.95, -7.56, 29.83], [-6.98, -5.72, 29.83], [-3.97, -4.21, 29.19], [-4.59, -2.19, 28.78], [-3.26, -6.3, 29.07], [-5.56, -5.5, 28.12], [-3.95, -9.37, 28.38], [-4.84, -7.47, 28.04], [-1.9, -5.95, 27.55], [-2.74, -4.1, 27.38], [-3.28, -7.26, 26.51], [-6.74, -4.76, 26.62], [-4.76, -1.37, 25.65], [-3.15, -2.77, 50.41], [-4.48, -13.61, 49.63], [-6.3, -14.3, 49.46], [-7.63, -0.93, 49.58], [-1.57, -2.27, 49.13], [-1.22, -4.32, 48.71], [-6.2, -1.03, 47.98], [-4.95, -12.52, 47.99], [-7.17, -4.41, 47.56], [-2.54, -1.53, 47.41], [-7.64, -2.44, 47.32], [-11.07, -14.34, 46.45], [-4.71, -0.72, 46.34], [-3.92, -12.38, 46.22], [-6.05, -13.98, 45.8], [-1.01, -1.24, 45.77], [-2.22, -2.73, 44.96], [-5.84, -0.06, 44.66], [-7.18, -1.71, 44.37], [-4.66, -12.23, 44.31], [-6.34, -3.52, 43.86], [-7.96, -4.66, 43.48], [-1.6, -0.44, 43.23], [-3.03, -2.06, 43.02], [-10.47, -14.0, 42.69], [-6.66, -2.73, 41.98], [-7.76, -0.91, 41.89], [-8.62, -4.34, 41.41], [-1.51, -2.3, 41.23], [-3.98, -11.23, 41.24], [-6.34, -0.66, 40.33], [-4.97, -14.44, 40.34], [-5.52, -12.4, 40.15], [-2.55, -1.26, 39.68], [-7.48, -4.29, 39.59], [-3.67, -12.46, 38.87], [-7.29, -0.11, 38.55], [-1.06, -1.73, 38.34], [-6.18, -2.37, 38.08], [-7.8, -3.5, 37.71], [-9.49, -14.23, 37.26], [-3.12, -0.46, 37.2], [-4.47, -11.82, 36.9], [-4.24, -14.01, 36.61], [-1.62, -0.93, 35.81], [-8.1, -2.78, 35.78], [-10.18, -14.06, 35.3], [-5.59, -1.47, 35.2], [-3.07, -2.38, 35.15], [-6.44, -14.3, 34.21], [-7.75, -0.64, 34.15], [-6.99, -2.63, 34.05], [-1.4, -4.19, 33.58], [-4.06, -1.18, 33.55], [-5.27, -12.39, 32.76], [-1.21, -0.01, 32.45], [-2.55, -1.66, 32.16], [-7.69, -2.46, 32.1], [-1.76, -3.46, 31.7], [-11.03, -14.26, 31.21], [-8.47, -5.24, 31.11], [-6.1, -2.02, 30.83], [-5.87, -13.88, 30.38], [-2.22, -2.65, 29.83], [-3.22, -0.79, 29.62], [-4.03, -14.02, 29.16], [-4.3, -11.93, 28.76], [-7.14, -1.53, 29.09], [-1.81, -0.69, 28.06], [-8.01, -4.63, 28.39], [-1.07, -2.7, 28.04], [-5.84, -1.22, 27.43], [-10.78, -14.16, 27.23], [-7.1, -2.66, 26.58], [-2.92, -0.58, 26.31], [-4.16, -10.46, 25.82], [-10.81, -12.48, 50.41], [-8.31, -8.75, 49.63], [-10.13, -9.45, 49.46], [-7.63, -10.65, 49.58], [-9.23, -11.98, 49.13], [-8.88, -14.04, 48.71], [-6.2, -10.74, 47.98], [-8.78, -7.66, 47.99], [-7.17, -14.13, 47.56], [-10.2, -11.25, 47.41], [-7.64, -12.15, 47.32], [-7.24, -9.49, 46.45], [-4.71, -10.44, 46.34], [-7.75, -7.52, 46.22], [-9.88, -9.12, 45.8], [-8.67, -10.95, 45.77], [-9.88, -12.45, 44.96], [-5.84, -9.78, 44.66], [-7.18, -11.43, 44.37], [-8.49, -7.37, 44.31], [-6.34, -13.24, 43.86], [-7.96, -14.38, 43.48], [-9.26, -10.15, 43.23], [-10.69, -11.78, 43.02], [-6.64, -9.14, 42.69], [-6.66, -12.45, 41.98], [-7.76, -10.63, 41.89], [-8.62, -14.06, 41.41], [-9.17, -12.02, 41.23], [-7.81, -6.37, 41.24], [-6.34, -10.38, 40.33], [-8.8, -9.58, 40.34], [-9.35, -7.54, 40.15], [-10.21, -10.97, 39.68], [-7.48, -14.0, 39.59], [-7.5, -7.61, 38.87], [-7.29, -9.83, 38.55], [-8.72, -11.45, 38.34], [-6.18, -12.08, 38.08], [-7.8, -13.22, 37.71], [-5.66, -9.37, 37.26], [-3.12, -10.17, 37.2], [-8.3, -6.97, 36.9], [-8.07, -9.16, 36.61], [-9.28, -10.65, 35.81], [-8.1, -12.49, 35.78], [-6.35, -9.21, 35.3], [-5.59, -11.19, 35.2], [-10.73, -12.1, 35.15], [-2.61, -9.45, 34.21], [-7.75, -10.36, 34.15], [-6.99, -12.34, 34.05], [-9.07, -13.91, 33.58], [-4.06, -10.9, 33.55], [-9.1, -7.54, 32.76], [-8.87, -9.72, 32.45], [-10.21, -11.38, 32.16], [-7.69, -12.18, 32.1], [-9.38, -13.18, 31.65], [-7.12, -9.53, 31.28], [-4.68, -0.4, 30.96], [-6.09, -11.67, 30.86], [-9.6, -9.08, 30.5], [-9.5, -12.37, 29.72], [-2.99, -10.63, 29.79], [-7.71, -9.07, 29.2], [-8.42, -7.08, 29.02], [-6.88, -11.1, 29.01], [-9.19, -10.26, 28.09], [-8.06, -14.34, 27.94], [-8.37, -12.23, 27.75], [-5.42, -10.64, 27.59], [-6.39, -8.87, 27.31], [-6.49, -11.89, 26.41], [-2.58, -9.27, 26.63], [-8.18, -6.2, 26.17]], "relaxed_positions_A": [[-4.79, -2.31, 7.19], [-4.78, -6.66, 7.46], [-6.7, -0.92, 8.06], [-4.79, -4.44, 8.41], [-6.7, -3.2, 9.0], [-6.7, -6.02, 9.65], [-4.79, -1.33, 10.03], [-4.79, -4.18, 10.81], [-6.7, -2.82, 11.38], [-4.79, -6.5, 11.48], [-6.7, -0.52, 12.12], [-6.7, -4.94, 12.85], [-4.79, -2.35, 13.19], [-4.79, -6.77, 13.94], [-6.7, -0.82, 14.53], [-4.79, -4.46, 14.66], [-6.7, -3.13, 15.26], [-6.7, -5.99, 16.01], [-4.79, -1.3, 16.35], [-4.79, -4.16, 17.1], [-6.7, -2.82, 17.69], [-4.79, -6.47, 17.82], [-6.7, -0.52, 18.42], [-6.7, -4.94, 19.17], [-4.79, -2.35, 19.51], [-4.81, -6.79, 20.28], [-6.74, -0.75, 20.87], [-4.83, -4.46, 20.93], [-6.66, -3.03, 21.56], [-6.64, -5.96, 22.24], [-4.75, -1.29, 22.65], [-4.9, -4.14, 23.32], [-6.67, -2.45, 24.03], [-4.63, -6.48, 24.03], [-6.95, -0.07, 24.16], [-5.77, -4.69, 25.13], [-0.95, -2.31, 7.19], [-8.61, -6.66, 7.46], [-2.87, -0.92, 8.06], [-8.62, -4.44, 8.41], [-2.87, -3.2, 9.0], [-2.87, -6.02, 9.65], [-0.95, -1.33, 10.03], [-8.62, -4.18, 10.81], [-2.87, -2.82, 11.38], [-8.62, -6.5, 11.48], [-2.87, -0.52, 12.12], [-2.87, -4.94, 12.85], [-0.96, -2.35, 13.19], [-8.62, -6.77, 13.94], [-2.87, -0.82, 14.53], [-8.62, -4.46, 14.66], [-2.87, -3.13, 15.26], [-2.87, -5.99, 16.01], [-0.96, -1.3, 16.35], [-8.62, -4.16, 17.1], [-2.87, -2.82, 17.69], [-8.62, -6.47, 17.82], [-2.87, -0.52, 18.42], [-2.87, -4.94, 19.17], [-0.96, -2.35, 19.51], [-8.58, -6.74, 20.31], [-2.89, -0.86, 20.85], [-8.58, -4.36, 21.01], [-2.93, -3.19, 21.57], [-2.88, -5.97, 22.23], [-1.11, -1.63, 22.6], [-8.39, -4.15, 23.56], [-2.9, -3.13, 24.0], [-8.57, -6.55, 23.9], [-1.87, -2.0, 25.86], [-2.78, -5.3, 24.78], [-4.79, -9.59, 7.19], [-4.78, -13.95, 7.46], [-6.7, -8.21, 8.06], [-4.79, -11.72, 8.41], [-6.7, -10.49, 9.0], [-6.7, -13.31, 9.65], [-4.79, -8.61, 10.03], [-4.79, -11.46, 10.81], [-6.7, -10.1, 11.38], [-4.79, -13.78, 11.48], [-6.7, -7.8, 12.12], [-6.7, -12.23, 12.85], [-4.79, -9.63, 13.19], [-4.79, -14.06, 13.94], [-6.7, -8.11, 14.53], [-4.79, -11.75, 14.66], [-6.7, -10.41, 15.26], [-6.7, -13.28, 16.01], [-4.79, -8.58, 16.35], [-4.79, -11.45, 17.1], [-6.7, -10.11, 17.69], [-4.79, -13.75, 17.82], [-6.7, -7.8, 18.42], [-6.7, -12.23, 19.17], [-4.79, -9.63, 19.51], [-4.81, -14.08, 20.26], [-6.7, -8.13, 20.92], [-4.83, -11.84, 21.04], [-6.61, -10.36, 21.79], [-6.92, -13.29, 22.14], [-4.27, -8.59, 22.84], [-4.85, -11.66, 23.48], [-6.55, -10.21, 24.42], [-4.28, -13.02, 25.5], [-6.55, -7.88, 24.14], [-6.41, -14.07, 24.98], [-8.62, -9.59, 7.19], [-8.61, -13.95, 7.46], [-2.87, -8.21, 8.06], [-8.62, -11.72, 8.41], [-2.87, -10.49, 9.0], [-10.53, -13.31, 9.65], [-8.62, -8.61, 10.03], [-8.62, -11.46, 10.81], [-2.87, -10.1, 11.38], [-8.62, -13.78, 11.48], [-2.87, -7.8, 12.12], [-10.54, -12.23, 12.85], [-8.62, -9.63, 13.19], [-8.62, -14.06, 13.94], [-2.87, -8.11, 14.53], [-8.62, -11.75, 14.66], [-2.87, -10.41, 15.26], [-10.54, -13.28, 16.01], [-8.62, -8.58, 16.35], [-8.62, -11.45, 17.1], [-2.87, -10.11, 17.69], [-8.62, -13.75, 17.82], [-2.87, -7.8, 18.42], [-10.54, -12.23, 19.17], [-8.62, -9.63, 19.51], [-8.64, -14.05, 20.24], [-2.86, -8.09, 20.76], [-8.53, -11.71, 20.93], [-2.9, -10.42, 21.29], [-10.29, -12.78, 22.32], [-8.89, -8.66, 22.58], [-8.4, -11.44, 23.54], [-2.83, -10.4, 23.6], [-8.6, -13.78, 23.93], [-9.1, -9.17, 25.24], [-9.25, -12.27, 26.07], [-6.96, -7.63, 50.42], [-4.47, -3.9, 49.64], [-6.28, -4.59, 49.47], [-3.79, -5.8, 49.59], [-5.39, -7.13, 49.14], [-5.04, -9.19, 48.72], [-2.36, -5.89, 47.99], [-4.94, -2.81, 48.0], [-3.33, -9.28, 47.57], [-6.36, -6.4, 47.42], [-3.79, -7.3, 47.33], [-3.4, -4.63, 46.46], [-8.53, -5.59, 46.35], [-3.91, -2.67, 46.23], [-6.04, -4.27, 45.81], [-4.82, -6.1, 45.78], [-6.04, -7.6, 44.98], [-1.99, -4.92, 44.67], [-3.34, -6.58, 44.38], [-4.65, -2.52, 44.32], [-2.5, -8.39, 43.87], [-4.12, -9.52, 43.49], [-5.41, -5.3, 43.24], [-6.84, -6.92, 43.03], [-2.8, -4.29, 42.7], [-2.81, -7.6, 41.99], [-3.92, -5.78, 41.9], [-4.78, -9.21, 41.42], [-5.33, -7.17, 41.24], [-3.96, -1.52, 41.25], [-2.49, -5.52, 40.34], [-4.96, -4.73, 40.35], [-5.51, -2.69, 40.16], [-6.37, -6.12, 39.69], [-3.64, -9.15, 39.6], [-3.66, -2.76, 38.88], [-3.44, -4.98, 38.56], [-4.88, -6.6, 38.35], [-2.33, -7.23, 38.09], [-3.96, -8.37, 37.72], [-1.81, -4.52, 37.27], [-6.94, -5.32, 37.21], [-4.46, -2.11, 36.92], [-4.22, -4.3, 36.62], [-5.44, -5.8, 35.82], [-4.26, -7.64, 35.79], [-2.51, -4.35, 35.31], [-1.75, -6.34, 35.21], [-6.88, -7.25, 35.16], [-6.43, -4.6, 34.22], [-3.9, -5.51, 34.16], [-3.14, -7.49, 34.06], [-5.22, -9.06, 33.59], [-7.88, -6.04, 33.56], [-5.26, -2.68, 32.77], [-5.03, -4.87, 32.46], [-6.37, -6.52, 32.17], [-3.85, -7.33, 32.11], [-5.53, -8.35, 31.69], [-3.32, -4.64, 31.29], [-4.57, -10.12, 31.06], [-2.23, -6.87, 30.83], [-5.81, -4.21, 30.49], [-5.94, -7.54, 29.84], [-6.99, -5.71, 29.79], [-3.99, -4.22, 29.2], [-4.62, -2.2, 28.84], [-3.26, -6.3, 29.09], [-5.58, -5.51, 28.14], [-3.96, -9.39, 28.41], [-4.84, -7.49, 28.03], [-1.93, -5.95, 27.53], [-2.77, -4.1, 27.42], [-3.28, -7.29, 26.55], [-6.73, -4.76, 26.59], [-4.78, -1.34, 25.7], [-3.13, -2.77, 50.42], [-4.47, -13.62, 49.64], [-6.28, -14.31, 49.47], [-7.62, -0.94, 49.59], [-1.56, -2.27, 49.14], [-1.21, -4.33, 48.72], [-6.19, -1.03, 47.99], [-4.94, -12.53, 48.0], [-7.16, -4.42, 47.57], [-2.53, -1.54, 47.42], [-7.63, -2.45, 47.33], [-11.06, -14.35, 46.46], [-4.69, -0.73, 46.35], [-3.91, -12.39, 46.23], [-6.04, -13.98, 45.81], [-0.99, -1.24, 45.78], [-2.2, -2.74, 44.98], [-5.83, -0.07, 44.67], [-7.17, -1.72, 44.38], [-4.65, -12.23, 44.32], [-6.33, -3.53, 43.87], [-7.95, -4.67, 43.49], [-1.58, -0.44, 43.24], [-3.01, -2.07, 43.03], [-10.46, -14.0, 42.7], [-6.64, -2.74, 41.99], [-7.75, -0.92, 41.9], [-8.61, -4.35, 41.42], [-1.5, -2.31, 41.24], [-3.96, -11.23, 41.25], [-6.32, -0.67, 40.34], [-4.96, -14.45, 40.35], [-5.51, -12.41, 40.16], [-2.54, -1.26, 39.69], [-7.47, -4.29, 39.6], [-3.66, -12.47, 38.88], [-7.27, -0.12, 38.56], [-1.05, -1.74, 38.35], [-6.16, -2.37, 38.09], [-7.79, -3.51, 37.72], [-9.47, -14.23, 37.27], [-3.11, -0.46, 37.21], [-4.46, -11.83, 36.92], [-4.22, -14.02, 36.62], [-1.61, -0.94, 35.82], [-8.09, -2.78, 35.79], [-10.17, -14.07, 35.31], [-5.58, -1.48, 35.21], [-3.05, -2.39, 35.16], [-6.43, -14.31, 34.22], [-7.74, -0.65, 34.16], [-6.97, -2.63, 34.06], [-1.39, -4.2, 33.59], [-4.04, -1.19, 33.56], [-5.26, -12.4, 32.77], [-1.2, -0.01, 32.46], [-2.54, -1.67, 32.17], [-7.68, -2.47, 32.11], [-1.74, -3.46, 31.68], [-11.02, -14.26, 31.24], [-8.45, -5.24, 31.13], [-6.09, -2.04, 30.81], [-5.89, -13.9, 30.44], [-2.22, -2.65, 29.83], [-3.24, -0.79, 29.63], [-4.06, -14.03, 29.17], [-4.36, -11.93, 28.91], [-7.16, -1.53, 29.1], [-1.83, -0.67, 28.1], [-8.03, -4.62, 28.39], [-1.11, -2.69, 28.0], [-5.86, -1.21, 27.44], [-10.8, -14.13, 27.27], [-7.11, -2.64, 26.59], [-2.94, -0.58, 26.33], [-4.14, -10.52, 25.89], [-10.8, -12.49, 50.42], [-8.3, -8.76, 49.64], [-10.11, -9.45, 49.47], [-7.62, -10.65, 49.59], [-9.22, -11.99, 49.14], [-8.87, -14.05, 48.72], [-6.19, -10.75, 47.99], [-8.77, -7.67, 48.0], [-7.16, -14.13, 47.57], [-10.19, -11.25, 47.42], [-7.63, -12.16, 47.33], [-7.23, -9.49, 46.46], [-4.69, -10.44, 46.35], [-7.74, -7.53, 46.23], [-9.87, -9.12, 45.81], [-8.66, -10.96, 45.78], [-9.87, -12.45, 44.98], [-5.83, -9.78, 44.67], [-7.17, -11.43, 44.38], [-8.48, -7.38, 44.32], [-6.33, -13.24, 43.87], [-7.95, -14.38, 43.49], [-9.25, -10.16, 43.24], [-10.68, -11.78, 43.03], [-6.63, -9.15, 42.7], [-6.64, -12.45, 41.99], [-7.75, -10.64, 41.9], [-8.61, -14.07, 41.42], [-9.16, -12.03, 41.24], [-7.79, -6.38, 41.25], [-6.32, -10.38, 40.34], [-8.79, -9.59, 40.35], [-9.34, -7.55, 40.16], [-10.2, -10.98, 39.69], [-7.47, -14.01, 39.6], [-7.49, -7.61, 38.88], [-7.27, -9.84, 38.56], [-8.71, -11.46, 38.35], [-6.16, -12.09, 38.09], [-7.79, -13.23, 37.72], [-5.64, -9.38, 37.27], [-3.11, -10.18, 37.21], [-8.29, -6.97, 36.92], [-8.05, -9.16, 36.62], [-9.27, -10.65, 35.82], [-8.09, -12.5, 35.79], [-6.34, -9.21, 35.31], [-5.58, -11.19, 35.21], [-10.72, -12.11, 35.16], [-2.6, -9.45, 34.22], [-7.74, -10.36, 34.16], [-6.97, -12.35, 34.06], [-9.05, -13.91, 33.59], [-4.04, -10.9, 33.56], [-9.09, -7.54, 32.77], [-8.86, -9.73, 32.46], [-10.2, -11.38, 32.17], [-7.68, -12.18, 32.11], [-9.36, -13.18, 31.63], [-7.11, -9.53, 31.3], [-4.67, -0.41, 31.0], [-6.06, -11.68, 30.85], [-9.59, -9.08, 30.53], [-9.49, -12.35, 29.74], [-2.99, -10.62, 29.8], [-7.71, -9.07, 29.2], [-8.43, -7.08, 29.03], [-6.89, -11.11, 29.02], [-9.2, -10.26, 28.12], [-8.08, -14.35, 28.01], [-8.36, -12.23, 27.73], [-5.41, -10.68, 27.6], [-6.4, -8.9, 27.38], [-6.47, -11.94, 26.46], [-2.58, -9.3, 26.63], [-8.18, -6.2, 26.18]], "largest_force_eV_per_A": 0.037}, "notes_on_the_results": {"warnings": ["In₄Sn₃O₁₂'s bare levels, and so the dipole, are those of its partly filled plane, and may be far from a real surface's. So may the line-up, where the crystals hardly bond.", "The joined cell has rearranged, moving an atom of H in SrH₂ by 2.1 Å, and another search could end elsewhere.", "The crystals have begun to react or mix, and the values include that. These atoms have lost at least half of their shortest bonds to their own crystal, and are bonded to the other: 1 H of SrH₂ (from Sr to In)."]}, "run_times": ["structure search with the learned potential PET-MAD and D3 (372 atoms): 1,939 s on 16 vCPUs (AMD EPYC).", "r²SCAN+rVV10 potentials and edges of a bulk crystal in our DFT code, 2 runs (12 to 38 atoms): 6 to 14 s each on 16 vCPUs (AMD EPYC, Intel Xeon).", "HSE06 band edges of a bulk crystal in our DFT code (12 atoms): 5 s on 16 vCPUs (AMD EPYC).", "HSE06 band edges of a bulk crystal in our DFT code (38 atoms): 17 s on 60 vCPUs (AMD EPYC).", "r²SCAN+rVV10 relaxation of a slab in our DFT code, 7 runs (144 to 372 atoms): 94 to 2,212 s each on 16 vCPUs (AMD EPYC, Intel Xeon).", "r²SCAN+rVV10 single point of a slab in our DFT code, 3 runs (372 atoms): 377 to 454 s each on 60 vCPUs (Intel Xeon).", "r²SCAN+rVV10 single point of a slab in our DFT code, 4 runs (144 to 228 atoms): 73 to 875 s each on 16 vCPUs (AMD EPYC, Intel Xeon)."]}